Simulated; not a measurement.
{"series": "Single impacts of Cl on Si(100)-(2×1), with one F on each dimer atom, along the normal, aimed at a point 0.1 Å from the highest Si atom", "what_changes": "the impact's energy", "about": "These values are gathered from the members' own records, and the series may have further members that aren't given here. A pair of members is compared in the methods that have both. The methods disagree on it if two put it in opposite orders, each by more than any stated margin, and it's otherwise too close to tell if one is within that margin. Signs are counted likewise. A percentage is null where the mean size is within the margin. Agreement between methods doesn't show that they're right.", "quantities": [{"quantity": "the share of its energy that the projectile takes away, in %", "methods_and_checks": ["Each value is from one trajectory of a neutral atom into a slab at rest, by Born–Oppenheimer dynamics in VASP in the functional that is named. It hasn't been checked against measurements. The periodic cells are small, which can change what leaves and the damage. Such cells were tested against much larger ones with Ar, on a learned potential. Where either cell lost an atom off its top, both lost as many in about 70%. The counts of broken bonds differed by 28% of their mean. Bonds are judged by distance."], "members": [{"member": "5 eV", "note": "In r²SCAN: The Cl stays, and once relaxed lies 1.9 Å above the host's top, bonded to 1 Si (2.06 Å). Nothing leaves within 390 fs. Once relaxed, atoms of the slab that have moved by over 1 Å: 1 F (it began 1.5 Å above the host's top). The furthest move is 2.13 Å. Bonds between its remaining atoms that are broken: 1 Si–Si. New ones: none.", "r²SCAN": 0.0}, {"member": "25 eV", "note": "In r²SCAN: The Cl stays, and once relaxed lies 1.9 Å above the host's top, bonded to 1 Si (2.11 Å). Nothing leaves within 490 fs. Once relaxed, atoms of the slab that have moved by over 1 Å: 1 Si and 2 F (the deepest began level with the host's top). The furthest move is 7.33 Å. Bonds between its remaining atoms that are broken: 2 Si–Si and 1 Si–F. New ones: 2 Si–F (1.76 to 1.78 Å).", "r²SCAN": 0.0}]}, {"quantity": "the projectile's greatest depth beneath the host's highest atom, in Å", "methods_and_checks": ["Each value is from one trajectory of a neutral atom into a slab at rest, by Born–Oppenheimer dynamics in VASP in the functional that is named. It hasn't been checked against measurements."], "members": [{"member": "5 eV", "r²SCAN": -0.6}, {"member": "25 eV", "r²SCAN": 0.42}]}, {"quantity": "the greatest kinetic energy of any of the slab's atoms, in eV", "methods_and_checks": ["Each value is from one trajectory of a neutral atom into a slab at rest, by Born–Oppenheimer dynamics in VASP in the functional that is named. It hasn't been checked against measurements."], "members": [{"member": "5 eV", "r²SCAN": 3.07}, {"member": "25 eV", "r²SCAN": 14.74}]}, {"quantity": "the potential energy at the step with the greatest force on the projectile, in eV", "methods_and_checks": ["Single points in VASP on structures from one r²SCAN trajectory for each member, counted from the slab at rest and the projectile far away. All the methods share those structures, and what an impact leaves is partly chance, so their agreement doesn't make a jump between members a trend. No such energy has been checked against a measurement."], "members": [{"member": "5 eV", "r²SCAN": 1.79, "r²SCAN+rVV10": 1.69, "PBEsol": 1.46, "RPBE": 1.99}, {"member": "25 eV", "r²SCAN": 8.15, "r²SCAN+rVV10": 8.0, "PBEsol": 7.37, "RPBE": 8.42}], "agreement": {"margin": 0.2, "all methods": {"on_each_member's_sign": {"agree": 2, "disagree": 0}, "on_each_pair's_order": {"agree": 1, "disagree": 0}}, "r²SCAN+rVV10 against r²SCAN": {"on_each_member's_sign": {"agree": 2, "disagree": 0}, "on_each_pair's_order": {"agree": 1, "disagree": 0}, "mean_difference": -0.125, "mean_absolute_difference_as_percent_of_the_mean_size": 2.5, "mean_absolute_difference_in_changes_between_members_as_percent_of_their_mean_size": 0.8}, "PBEsol against r²SCAN": {"on_each_member's_sign": {"agree": 2, "disagree": 0}, "on_each_pair's_order": {"agree": 1, "disagree": 0}, "mean_difference": -0.555, "mean_absolute_difference_as_percent_of_the_mean_size": 11.2, "mean_absolute_difference_in_changes_between_members_as_percent_of_their_mean_size": 7.1}, "RPBE against r²SCAN": {"on_each_member's_sign": {"agree": 2, "disagree": 0}, "on_each_pair's_order": {"agree": 1, "disagree": 0}, "mean_difference": 0.235, "mean_absolute_difference_as_percent_of_the_mean_size": 4.7, "mean_absolute_difference_in_changes_between_members_as_percent_of_their_mean_size": 1.1}}}, {"quantity": "the lasting energy of the relaxed slab and of all that left it, in eV", "methods_and_checks": ["Single points in VASP on structures from one r²SCAN trajectory for each member, counted from the slab at rest and the projectile far away. All the methods share those structures, and what an impact leaves is partly chance, so their agreement doesn't make a jump between members a trend. No such energy has been checked against a measurement. The periodic cells are small, which can change what leaves and the damage. Such cells were tested against much larger ones with Ar, on a learned potential. Where either cell lost an atom off its top, both lost as many in about 70%. The counts of broken bonds differed by 28% of their mean. Bonds are judged by distance."], "members": [{"member": "5 eV", "note": "One k-point couples the damage to its periodic images, so each method's value includes +0.02 eV, by which a shifted 2×2 mesh changes r²SCAN's on the same structures.", "r²SCAN": -2.06, "r²SCAN+rVV10": -2.21, "PBEsol": -2.2, "RPBE": -1.6}, {"member": "25 eV", "note": "One k-point couples the damage to its periodic images, so each method's value includes +0.24 eV, by which a shifted 2×2 mesh changes r²SCAN's on the same structures.", "r²SCAN": 1.5, "r²SCAN+rVV10": 1.32, "PBEsol": 1.04, "RPBE": 1.73}], "agreement": {"margin": 0.3, "all methods": {"on_each_member's_sign": {"agree": 2, "disagree": 0}, "on_each_pair's_order": {"agree": 1, "disagree": 0}}, "r²SCAN+rVV10 against r²SCAN": {"on_each_member's_sign": {"agree": 2, "disagree": 0}, "on_each_pair's_order": {"agree": 1, "disagree": 0}, "mean_difference": -0.165, "mean_absolute_difference_as_percent_of_the_mean_size": 9.3, "mean_absolute_difference_in_changes_between_members_as_percent_of_their_mean_size": 0.8}, "PBEsol against r²SCAN": {"on_each_member's_sign": {"agree": 2, "disagree": 0}, "on_each_pair's_order": {"agree": 1, "disagree": 0}, "mean_difference": -0.3, "mean_absolute_difference_as_percent_of_the_mean_size": 16.9, "mean_absolute_difference_in_changes_between_members_as_percent_of_their_mean_size": 9.0}, "RPBE against r²SCAN": {"on_each_member's_sign": {"agree": 2, "disagree": 0}, "on_each_pair's_order": {"agree": 1, "disagree": 0}, "mean_difference": 0.345, "mean_absolute_difference_as_percent_of_the_mean_size": 19.4, "mean_absolute_difference_in_changes_between_members_as_percent_of_their_mean_size": 6.5}}}]}